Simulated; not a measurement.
{"material": "Fm-3m CoSi₂(110) on Pn-3m SiC₂N₄(110)", "family": "metals on semiconductors and insulators", "design": {"substrate": "SiC2N4", "film": "CoSi2", "fit": 1}, "method": "One abrupt interface between two stoichiometric slabs in vacuum, at 0 K, with the film strained to the substrate. Indices are on the axes of each space group's standard setting. Each crystal was relaxed beforehand in r²SCAN+rVV10 in VASP. The learned potential PET-MAD ranked its faces and endings, and with D3 chose the arrangement, and but for magnetic metals and some other magnets set the film's thinning and inner displacements and each slab's far face, which DFT holds as they are. r²SCAN+rVV10 in our DFT code (PAW, 480 eV, dipole correction) relaxed up to 6 Å on each side of the interface, and the same atoms of each slab alone, for up to three pairs of endings. The values are those of the pair with the highest work of separation less the cost of its two cuts, which is the potential's less what the bare slabs gain in DFT. Band edges are those of the unstrained bulk crystals in HSE06, plus any spin–orbit shift from r²SCAN in VASP, lined up by the atoms' potentials in each slab's middle, and followed to the interface along any field there.", "check_against_measurements": {"summary": "The barriers were compared with published measurements on 249 pairs, whatever face was measured and with a pair's two barriers related by its measured gap, and were 0.45 eV off for electrons and 0.53 for holes (root mean square), with the largest misses on wide gaps. Their differences between two substrates under one metal beat predicting none, though for electrons only narrowly without the gaps of over 5 eV, but those between two metals on one substrate didn't: they were 0.44 eV off against 0.38, though 70% of those measured at 0.2 eV or more had the right sign. The works were compared with those of 62 pairs, mostly from liquid drops on ceramics or glass and then raised by 28% (the median by which the solid metals' calculated surface energies exceed their liquids' measured surface tensions), and were 0.76 J/m² too high on average, most of all on nitrides, SiC and diamond, and their differences were worse than predicting none (1.04 against 0.54 J/m²). The dipole is unchecked. Where two metals' barriers were calculated to differ by 0.65 eV or more, the measured difference was typically a third of that, so a ranking of metals is the calculation's, and may not hold in real contacts. The 25 electron barriers that were calculated at 0.6 eV or less, with 1.5 eV or more for holes, were 0.5 eV too low on average. About a fifth of the library was added after this comparison: most of its magnets, ordered alloys and semimetals, every crystal of over 24 atoms, and those with Pr, Nd or a noble gas. Eleven electron barriers with those metals, seven of them Cr's, were then 0.77 eV off, or 0.43 without Cr on BN, which was 2.2 eV too low. Three more were stopped unfinished.", "properties": {"electron barrier": {"bar": "missed, with an error in a change of substrate of 0.63 eV, against a bar of 0.40 and 1.31 for predicting no change", "least_change_taken_as_resolved": "0.65 eV"}, "hole barrier": {"bar": "missed, with an error in a change of substrate of 0.80 eV, against a bar of 0.40 and 1.71 for predicting no change", "least_change_taken_as_resolved": "0.8 eV"}}, "failed": {"a barrier's change between two metals on one substrate": "an error of 0.44 eV, against a bar of 0.40 and 0.38 for predicting no change", "work of separation": "an error in a change of 1.04 J/m², against a bar of 0.45 and 0.54 for predicting no change"}}, "known_limit": "Against measurements of liquid metals on crystals with a gap, this method's works of separation did worse than predicting no change. They are those of ideal, clean faces, and can be many times the measured ones, above all on diamond, SiC and nitrides.", "warnings": ["Nothing tests how far the two crystals would react in time, or whether this interface could be grown. Other faces, endings or oxygen contents can give very different values."], "caution": "Some of these results are doubtful; see the notes after them.", "substrate": {"formula": "SiC2N4", "space_group": "Pn-3m", "lattice_lengths_A": [6.639, 6.639, 6.639], "face": "(110)", "cells_in_the_ending": 1, "outer_planes_before_relaxing": "N, C at 1.0 Å, N at 2.0 Å (the cut goes through a plane of N₂, and leaves it partly filled, with N)", "on_the_relaxed_bare_face": "each element's outermost atom lies at a depth of 0.0 Å for N, 0.0 Å for C and 0.7 Å for Si", "hse06_gap_eV": 5.56, "r2scan_rvv10_gap_without_spin_orbit_coupling_eV": 4.79, "spin_orbit_coupling_included": false, "bare_ionisation_energy_eV": 7.17, "bare_electron_affinity_eV": 1.61}, "film": {"formula": "CoSi2", "space_group": "Fm-3m", "lattice_lengths_A": [5.308, 5.308, 5.308], "face": "(110)", "cells_in_the_ending": 1, "outer_planes_before_relaxing": "CoSi₂, CoSi₂ at 1.9 Å", "on_the_relaxed_bare_face": "each element's outermost atom lies at a depth of 0.0 Å for Co and 0.1 Å for Si", "note": "The lattice lengths are the unstrained crystal's, and the bare levels the strained film's.", "bare_work_function_eV": 4.98}, "fit": "3 cells of CoSi₂(110) on 1 of SiC₂N₄(110), with [1-1-2] along [001], in 62.3 Å² and 119 atoms; the film is strained by +2.1% and +2.1% in the plane and −2.1% along its normal", "values": {"electron_barrier_eV": 3.03, "hole_barrier_eV": 2.53, "work_of_separation_J_per_m2": 0.73, "shortest_distance_across_A": 1.9, "interface_dipole_eV": 0.33}, "standard_errors": {"electron_barrier_eV": 0.1, "hole_barrier_eV": 0.1, "interface_dipole_eV": 0.1}, "definitions": {"electron_barrier_eV": "The substrate's conduction edge less the Fermi level.", "hole_barrier_eV": "The Fermi level less the substrate's valence edge.", "work_of_separation_J_per_m2": "The energy to part the interface into two relaxed slabs, with the film still strained.", "shortest_distance_across_A": "The shortest distance between an atom of the substrate and one of the film.", "interface_dipole_eV": "How far joining raises the film's levels against the substrate's, from where a common vacuum level puts them.", "standard_errors": "Rough allowances for tied endings, a field in a slab, charge in r²SCAN's bands or a semimetal's gap on the k-mesh. They aren't statistical, and leave out the method's own error."}, "search": ["the learned potential PET-MAD, with D3's dispersion, relaxed 32 placings, and has a work of separation of 0.77 J/m² for this one", "SiC₂N₄ ends, before relaxing and in one cell of its face, in N, C at 1.0 Å, N at 2.0 Å (the cut goes through a plane of N₂, and leaves it partly filled, with N)", "CoSi₂ ends, before relaxing and in one cell of its face, in CoSi₂, CoSi₂ at 1.9 Å"], "other_endings": [], "bonding": "shortest distance across 1.90 Å (Si–N, the film's atom first); contacts within 1.17 times their covalent radii and 0.7 Å of both atoms' shortest: Si–N 3.2 per nm² at 1.90–1.96 Å, Si–Si 1.6 per nm² at 2.38 Å", "structure": {"cell_A": [[6.639, 0.0, 0.0], [0.0, 9.39, 0.0], [0.0, 0.0, 44.8]], "symbols": "N C N Si Si C C N N N N N N C C N N Si Si C C N N N N N N C C N N Si Si C C N N N N N N C C N N Si Si C C N N N N N C N Co Si Si Co Si Si Co Si Si Co Si Si Co Si Si Co Si Si Co Si Si Co Si Si Co Si Si Co Si Si Co Si Si Co Si Si Co Si Si Co Si Si Co Si Si Co Si Si Co Si Si Co Si Si Co Si Si Co Si Si Co Si Si", "substrate_atoms": 56, "positions_from_the_learned_potential_A": [[1.83, 4.97, 7.2], [1.46, 5.06, 8.31], [1.13, 5.14, 9.54], [6.59, 5.15, 10.64], [3.69, 0.44, 11.17], [4.73, 7.36, 10.77], [5.07, 2.67, 10.54], [3.88, 8.24, 11.02], [5.46, 6.46, 10.56], [4.66, 1.5, 10.42], [5.55, 3.74, 10.61], [2.43, 1.0, 12.07], [0.52, 5.23, 12.23], [1.7, 0.45, 12.9], [1.46, 4.98, 12.96], [0.97, 0.0, 13.71], [2.35, 4.69, 13.71], [0.0, 0.0, 15.07], [3.32, 4.69, 15.07], [4.98, 2.35, 15.07], [4.98, 7.04, 15.07], [4.29, 3.33, 15.07], [5.67, 1.37, 15.07], [4.29, 6.06, 15.07], [5.67, 8.02, 15.07], [2.35, 4.69, 16.44], [0.97, 0.0, 16.44], [1.66, 4.69, 17.42], [1.66, 0.0, 17.42], [0.97, 4.69, 18.4], [2.35, 0.0, 18.4], [0.0, 4.69, 19.77], [3.32, 0.0, 19.77], [4.98, 7.04, 19.77], [4.98, 2.35, 19.77], [4.29, 8.02, 19.77], [5.67, 6.06, 19.77], [4.29, 1.37, 19.77], [5.67, 3.33, 19.77], [2.28, 0.04, 21.12], [0.97, 4.69, 21.16], [1.1, 9.28, 21.3], [1.38, 4.56, 22.28], [6.55, 9.16, 21.5], [1.77, 4.47, 23.44], [5.86, 8.62, 22.95], [3.21, 4.0, 24.23], [4.18, 1.38, 23.66], [4.84, 6.02, 23.26], [3.54, 2.39, 23.79], [4.74, 0.31, 23.57], [4.51, 4.9, 23.57], [5.22, 7.09, 22.87], [0.59, 8.56, 24.0], [1.27, 9.16, 24.76], [1.93, 0.38, 25.62], [3.1, 6.76, 37.6], [5.21, 7.61, 37.56], [0.98, 5.91, 37.56], [6.41, 6.76, 35.84], [6.39, 4.43, 35.83], [4.23, 5.96, 35.83], [3.09, 6.76, 33.99], [5.28, 7.56, 33.98], [0.91, 5.95, 33.98], [6.42, 6.76, 32.16], [6.39, 4.43, 32.16], [4.23, 5.95, 32.16], [3.1, 6.74, 30.32], [5.28, 7.56, 30.35], [0.92, 5.95, 30.35], [6.43, 6.76, 28.5], [6.38, 4.43, 28.5], [4.26, 5.94, 28.5], [3.1, 6.76, 26.78], [5.21, 7.6, 26.78], [1.0, 5.89, 26.79], [5.31, 0.5, 37.6], [0.78, 1.35, 37.56], [3.2, 9.04, 37.56], [1.99, 0.5, 35.84], [1.96, 7.56, 35.83], [6.44, 9.09, 35.83], [5.31, 0.5, 33.99], [0.85, 1.3, 33.98], [3.13, 9.08, 33.98], [1.99, 0.5, 32.16], [1.96, 7.56, 32.16], [6.45, 9.08, 32.16], [5.3, 0.5, 30.33], [0.81, 1.34, 30.38], [3.16, 9.05, 30.38], [1.99, 0.51, 28.63], [1.95, 7.58, 28.52], [6.46, 9.07, 28.53], [5.3, 0.49, 26.79], [0.82, 1.32, 26.85], [3.15, 9.05, 26.83], [0.88, 3.63, 37.6], [3.0, 4.48, 37.56], [5.41, 2.78, 37.56], [4.2, 3.63, 35.84], [4.18, 1.3, 35.83], [2.02, 2.83, 35.83], [0.88, 3.63, 33.99], [3.07, 4.43, 33.98], [5.34, 2.82, 33.98], [4.2, 3.63, 32.16], [4.17, 1.3, 32.16], [2.02, 2.82, 32.16], [0.87, 3.64, 30.32], [3.06, 4.42, 30.34], [5.32, 2.84, 30.33], [4.19, 3.63, 28.46], [4.15, 1.32, 28.52], [2.03, 2.84, 28.48], [0.84, 3.62, 26.74], [3.04, 4.42, 26.58], [5.39, 2.77, 26.76]], "relaxed_positions_A": [[1.83, 4.97, 7.2], [1.46, 5.06, 8.31], [1.13, 5.14, 9.54], [6.59, 5.15, 10.64], [3.69, 0.44, 11.17], [4.73, 7.36, 10.77], [5.07, 2.67, 10.54], [3.88, 8.24, 11.02], [5.46, 6.46, 10.56], [4.66, 1.5, 10.42], [5.55, 3.74, 10.61], [2.43, 1.0, 12.07], [0.52, 5.23, 12.23], [1.7, 0.45, 12.9], [1.46, 4.98, 12.96], [0.97, 0.0, 13.71], [2.35, 4.69, 13.71], [0.0, 0.0, 15.07], [3.32, 4.69, 15.07], [4.98, 2.35, 15.07], [4.98, 7.04, 15.07], [4.29, 3.33, 15.07], [5.67, 1.37, 15.07], [4.29, 6.06, 15.07], [5.67, 8.02, 15.07], [2.35, 4.69, 16.44], [0.97, 0.0, 16.44], [1.66, 4.69, 17.42], [1.66, 0.0, 17.42], [0.97, 4.69, 18.4], [2.35, 0.0, 18.4], [0.0, 4.69, 19.77], [3.32, 0.0, 19.77], [4.98, 7.04, 19.77], [4.98, 2.35, 19.77], [4.29, 8.02, 19.77], [5.67, 6.06, 19.77], [4.29, 1.37, 19.77], [5.67, 3.33, 19.77], [2.28, 0.05, 21.1], [0.97, 4.71, 21.14], [1.1, 9.31, 21.31], [1.4, 4.56, 22.26], [6.55, 9.21, 21.56], [1.82, 4.44, 23.39], [5.87, 8.61, 23.01], [3.26, 3.99, 24.24], [4.23, 1.39, 23.67], [4.82, 6.05, 23.2], [3.58, 2.4, 23.67], [4.81, 0.32, 23.7], [4.52, 4.93, 23.53], [5.14, 7.13, 22.76], [0.6, 8.4, 24.04], [1.3, 9.08, 24.72], [1.96, 0.38, 25.51], [3.08, 6.75, 37.65], [5.2, 7.6, 37.6], [0.97, 5.9, 37.6], [6.4, 6.75, 35.89], [6.38, 4.42, 35.87], [4.22, 5.95, 35.87], [3.08, 6.75, 34.04], [5.27, 7.55, 34.03], [0.9, 5.95, 34.03], [6.41, 6.75, 32.21], [6.38, 4.42, 32.21], [4.22, 5.95, 32.21], [3.09, 6.74, 30.37], [5.28, 7.55, 30.36], [0.9, 5.95, 30.37], [6.42, 6.74, 28.52], [6.38, 4.41, 28.5], [4.23, 5.95, 28.53], [3.12, 6.74, 26.75], [5.23, 7.56, 26.74], [0.97, 5.9, 26.76], [5.3, 0.49, 37.65], [0.77, 1.35, 37.6], [3.19, 9.03, 37.6], [1.98, 0.49, 35.89], [1.95, 7.55, 35.87], [6.43, 9.08, 35.87], [5.3, 0.49, 34.04], [0.84, 1.29, 34.03], [3.12, 9.07, 34.03], [1.98, 0.49, 32.21], [1.95, 7.55, 32.21], [6.44, 9.08, 32.21], [5.3, 0.5, 30.36], [0.83, 1.31, 30.38], [3.13, 9.07, 30.38], [1.98, 0.5, 28.58], [1.96, 7.55, 28.52], [6.43, 9.07, 28.51], [5.29, 0.48, 26.72], [0.81, 1.3, 26.81], [3.14, 9.04, 26.81], [0.87, 3.62, 37.65], [2.98, 4.48, 37.6], [5.4, 2.77, 37.6], [4.19, 3.62, 35.89], [4.16, 1.29, 35.87], [2.0, 2.82, 35.87], [0.87, 3.62, 34.04], [3.06, 4.42, 34.03], [5.33, 2.82, 34.03], [4.19, 3.62, 32.21], [4.16, 1.29, 32.21], [2.01, 2.82, 32.21], [0.87, 3.63, 30.35], [3.06, 4.41, 30.34], [5.3, 2.84, 30.33], [4.16, 3.63, 28.45], [4.17, 1.29, 28.51], [2.0, 2.83, 28.46], [0.81, 3.6, 26.69], [3.04, 4.41, 26.57], [5.34, 2.76, 26.74]], "largest_force_eV_per_A": 0.077}, "notes_on_the_results": {"warnings": ["The slab of SiC₂N₄ carries a field, by which its levels are put 0.69 eV higher at the interface than in its middle. The values are less sure for that.", "Alone, the slab of SiC₂N₄ has states deep in its gap, as a face that isn't fully reconstructed does. Its bare levels, the dipole and the work may therefore be far from a real surface's, and so may the line-up where the crystals hardly bond.", "The joined cell has rearranged, moving an atom of N in SiC₂N₄ by 2.3 Å, and another search could end elsewhere.", "Alone, the slab of SiC₂N₄ has rearranged, moving an atom of N by 3.5 Å. Its bare levels are that slab's, and the work is measured against it.", "In the joined cell, through much of the slab of SiC₂N₄, some distances between neighbours have changed by about 0.7 Å beyond any strain, so it may no longer have the structure that is named."]}, "run_times": ["structure search with the learned potential PET-MAD and D3 (119 atoms): 481 s on 16 vCPUs (AMD EPYC).", "r²SCAN+rVV10 potentials and edges of a bulk crystal in our DFT code (14 atoms): 5 s on 16 vCPUs (AMD EPYC).", "HSE06 band edges of a bulk crystal in our DFT code (14 atoms): 7 s on 16 vCPUs (AMD EPYC).", "r²SCAN+rVV10 relaxation of a slab in our DFT code, 3 runs (56 to 119 atoms): 46 to 291 s each on 16 vCPUs (AMD EPYC).", "r²SCAN+rVV10 single point of a slab in our DFT code, 3 runs (56 to 119 atoms): 42 to 143 s each on 16 vCPUs (AMD EPYC)."]}